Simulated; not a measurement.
{"formula": "Sr2P3", "space_group": "P2_1/c", "property": "effective masses", "method": {"name": "r²SCAN+rVV10 without spin–orbit coupling or phonons, as the bare bands' conductivity masses, averaged over each edge's carriers at 300 K", "program": "The DFT code and BoltzTraP2 26.3.1", "known_error": "We have no test on bands as narrow as its holes', whose masses depend strongly on the functional, and whose real carriers often hop as small polarons, while in our tests the electrons' masses of 12 semiconductors were 8% off HSE06's."}, "notes": ["A carrier's mass is the harmonic mean over directions.", "The distance to the next band is the least at one k-point, among the states within 0.1 eV of the edge.", "Coordinates of k are in the reciprocal axes of the conventional cell.", "The remaining notes are on the crystal's structure and ground state.", "The gap in r²SCAN+rVV10 is typically 20 to 30% too narrow, by our tests."], "structure": {"cell": {"a": 6.061, "b": 11.687, "c": 13.851, "beta": 90.63}, "sites": [["Sr", "4e", 0.0472, 0.0217, 0.2599], ["Sr", "4e", 0.2469, 0.6243, 0.5155], ["Sr", "4e", 0.2526, 0.1255, 0.4908], ["Sr", "4e", 0.4516, 0.7284, 0.267], ["P", "4e", 0.0226, 0.238, 0.6631], ["P", "4e", 0.1108, 0.2026, 0.818], ["P", "4e", 0.2303, 0.1386, 0.0784], ["P", "4e", 0.2657, 0.6077, 0.0868], ["P", "4e", 0.3806, 0.0549, 0.8258], ["P", "4e", 0.4741, 0.0142, 0.6733]], "relaxed_in": "r²SCAN+rVV10", "starting_structure": "a guess, made by putting other elements into another crystal's structure, and relaxing or resizing it with learned potentials"}, "values": {"electron_mass_mₑ": 0.94, "electron_masses_by_direction_mₑ": {"at 4° from [10−1]": 0.73, "at 28° from the normal to the bc plane": 0.88, "along b": 1.4}, "electron_density_of_states_mass_mₑ": 1.5, "effective_density_of_conduction_states_at_300_K_per_cm3": 4.5e+19, "conduction_bottom_at": "near k = (0.17, 0, 0.43)", "distance_to_the_next_conduction_band_eV": 0.02, "hole_mass_mₑ": 3.0, "hole_masses_by_direction_mₑ": {"along c": 1.7, "normal to the bc plane": 4.6, "along b": 6.0}, "hole_density_of_states_mass_mₑ": 4.8, "effective_density_of_valence_states_at_300_K_per_cm3": 2.6e+20, "valence_top_at": "zone-boundary point k = (0.5, 0, 0)", "distance_to_the_next_valence_band_eV": 0.0}, "ground_state": {"method": "r²SCAN+rVV10", "program": "dft", "energy_above_hull_meV_per_atom": 28, "magnetic_order": "none"}, "run_times": {"this_property": ["r²SCAN+rVV10 single point with band energies, 7 runs (40 atoms, 12 k-points): from 10 s (bands at 1 k-point) to 2.3 min (bands at 320 k-points) on 16 vCPUs (AMD EPYC), summing to 8.7 min.", "BoltzTraP2, band interpolation and Boltzmann transport (40 atoms, 14 bands, 472 irreducible k-points): 10 s on 4 vCPUs (AMD EPYC).", "Together these used 2.3 vCPU-hours."]}}